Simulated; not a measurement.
{"formula": "La10In3Te3", "space_group": "P-62m", "property": "plasma frequency and Fermi velocity", "method": {"name": "r²SCAN", "program": "The DFT code and BoltzTraP2 26.3.1", "known_error": "In our tests on 28 metals, its plasma frequencies missed the measured ones by 13% in the median and were mostly too high, most of all in the magnets Fe and FeSn, at 1.7 and 2.6 times the measured."}, "notes": ["BoltzTraP2 interpolated the bands from 854 irreducible k-points. The sums over the Fermi surface are at 300 K, without spin–orbit coupling. The plasma frequency is Drude's, unscreened. All electrons are taken to have one mean free path λ, which isn't calculated. Correlations that make electrons heavier are left out.", "These are the figures of the magnetic order that is given, and can change much with that order."], "caution": "The crystal's structure or ground state is in some doubt; see the notes after the results.", "structure": {"cell": {"a": 9.593, "c": 6.784}, "sites": [["La", "3f", 0.2517, 0, 0], ["La", "3g", 0.7509, 0, 0.5], ["La", "4h", "1/3", "2/3", 0.2594], ["In", "3f", 0.6127, 0, 0], ["Te", "3g", 0.3822, 0, 0.5]], "relaxed_in": "r²SCAN", "starting_structure": "a guess, made by putting other elements into a known structure and scaling its cell"}, "values": {"plasma_frequency_eV": 1.44, "rms_fermi_velocity_1e5_m_per_s": 1.88, "resistivity_times_mean_free_path_1e-16_ohm_m2": 49.7, "lowest_plasma_frequency_eV": 1.35, "highest_plasma_frequency_eV": 1.6, "resistivity_times_mean_free_path_along_best_axis_1e-16_ohm_m2": 42.2, "resistivity_times_mean_free_path_along_worst_axis_1e-16_ohm_m2": 54.6, "spin_polarisation_of_current_percent": 15}, "ground_state": {"method": "r²SCAN", "program": "dft", "energy_above_hull_meV_per_atom": 58, "magnetic_order": "ferromagnetic"}, "notes_on_the_results": {"notes": ["The plasma frequency is 1.35 eV in the ab plane and 1.60 along c, with a root mean square of 1.44.", "The resistivity times λ is 54.6 × 10⁻¹⁶ Ω m² in the ab plane and 42.2 along c, with a harmonic mean of 49.7.", "The mean plasma frequency is 1.09 eV for the majority spin and 0.94 eV for the minority spin, which add in squares. In these sums the two spins have 0.44 and 0.31 states per eV and atom, with root-mean-square velocities of 1.86 and 1.90 × 10⁵ m/s. With one relaxation time, the current's spin polarisation is 15%, in favour of the majority spin.", "The remaining notes are on the crystal's structure and ground state.", "DFT often gives a metal weak moments that the real one lacks, so this one's may not be real.", "In its magnetic order, a distortion shifts atoms by up to 0.03 Å, which is averaged out in the structure that is given."]}, "run_times": {"this_property": ["r²SCAN single point with band energies, 10 runs (16 atoms, 216 k-points, spin-polarised): from 2.3 min (bands at 20 k-points) to 9.4 min (bands at 320 k-points) on 16 vCPUs, summing to 59 min.", "BoltzTraP2, band interpolation and Boltzmann transport, 5 runs (16 atoms): from 6 s (21 bands, 20 irreducible k-points) to 17 s (22 bands, 854 irreducible k-points) on 4 vCPUs (AMD EPYC), summing to 43 s.", "Together these used 16 vCPU-hours."]}}